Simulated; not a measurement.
{"reaction": "Ni(CH2CHCH2)Cp + HN(CH3)2 → Ni(N(CH3)2)Cp + CH3CHCH2", "what": "Protolysis in the gas: the N(CH3)2 of HN(CH3)2 takes the place of CH2CHCH2 on Ni, and that leaves with its H.", "abbreviations": {"Cp": "cyclopentadienyl, C5H5", "CH2CHCH2": "allyl"}, "about": "One reaction of two uncharged molecules in the gas. The first is a precursor for atomic layer or chemical vapour deposition, a fragment of one or the product of its earlier exchanges, and the other a co-reactant, etchant, by-product or radical that it may meet. Such reactions run where doses overlap, and are only analogues of those on a surface. The reaction was listed by rule, so the same pair may react faster in another way, and its molecules may never have been made. Each is taken as a monomer, though some, such as BH3 and many of Al's, dimerise. Formulas show which atoms are joined, and no multiple bonds.", "method": {"program": "PySCF 2.15.1, in Gaussian basis sets with density fitting. Elements beyond Kr have scalar-relativistic core potentials, and lighter ones no relativity.", "search": "The learned potential OrbMol-v2 searched each molecule's shapes, conformers and spins. It sought the path from random guesses with the bonds half made, and by drawing the free molecules together, and followed each saddle down on both sides. Isomers of one complex are taken to interconvert freely.", "structures": "The lowest few forms of each molecule and the lowest path's saddles were relaxed in ωB97X-D3(BJ), in def2-TZVP with def2-SVP on C and H. So were that path's intermediates, and the reactants' complex and the deepest one where the potential binds them by over 34 kJ/mol, in one whole spin. That functional also gave the harmonic vibrations (by finite differences), the dipoles, the Mayer bond orders and the Hirshfeld charges, whose free atoms are spherical, spin-restricted Hartree–Fock ones.", "energies": "Single points on those structures in def2-TZVPD, with no counterpoise correction. ωB97M-V is the main method, and each molecule has the spin that is lowest in it. Open shells are unrestricted, and so is a singlet saddle, pair's complex or molecule with a partly filled d shell, where ωB97X-D3(BJ) finds that lower. Those states were tested for stability only in that functional, from which the others start. The d⁰ molecules of Cr, Ru and Os were tested too, unless a doubt says otherwise, but are taken as open shells only where all four functionals prefer that by 8 kJ/mol or more, since exact exchange favours it. Other singlet molecules are restricted and untested. r²SCAN has no exact exchange, and usually puts barriers too low. Spin–orbit coupling is left out, but for the levels of free O, OH and halogen atoms, which are from separate first-order PBE0 runs in our DFT code.", "thermal_terms": "Ideal gases at 1 bar, of rigid rotors with unscaled harmonic vibrations, each in one conformer. The entropy of modes under about 100 cm⁻¹ is damped by Grimme's formula. All the methods share these terms.", "rates": "Transition-state theory from the free reactants over each saddle, with Eckart's tunnelling. That is in series with their meeting, as hard spheres 5 Å across, and with the products' parting, by detailed balance with such a meeting (or for a single product, with its falling apart at kT/h). They're forward rates, in the limit of high pressure, with any complex in a steady state. An error of 10 kJ/mol changes one eightfold at 300 °C. The shared entropies' error can be tenfold too, and isn't in the spread."}, "known_errors": ["Against measurements on small molecules, ωB97M-V missed three of our five marks. Its reaction enthalpies are off by 7 kJ/mol on average (8%) in 27 cases with no transition metal, which passed, and by 20 (24%) in 14 with one, which missed. Its 16 rates of abstraction are off threefold on average, which passed. Its 12 other rates are off twentyfold, and their changes between like cases by 106%, which missed. The worst are its only two of transition metals: Ti(NMe2)4 with NH3 is ten million times too slow, for no known reason, and Fe(CO)4 with H2, which changes spin, 20,000 times too fast. Its 20 activation energies are off by 7 kJ/mol (42%), which missed. In that order CCSD(T), which lacks that Ti case, is off by 6%, 16%, elevenfold, eightfold and 21%. Four more cases have no calculated rate. Nearly all the rates are of silanes and germanes, and none is of Mo, W, Ru, Rh or Ir, nor of an exchange between centres, a silylation, an addition to an oxo or a transfer of O.", "In 47 random cases with a rate, most of them small, a separate search from other random starts gave one over ten times higher in 1 (2%), by 300,000 times, and over ten times lower in 2.", "DFT refines only the potential's lowest saddle for a stage, unless that fails. "], "molecules": {"Ni(CH2CHCH2)Cp": {"spin": "singlet", "reacting_bonds": ["Ni–C 1.94 Å, order 0.55; summed over that group's 3 donor atoms, 1.96"], "charges_e": ["Ni +0.10"], "dipole_D": 0.98, "symmetry_number": 1}, "HN(CH3)2": {"spin": "singlet", "reacting_bonds": ["H–N 1.01 Å, order 0.98"], "dipole_D": 1.07, "symmetry_number": 1}, "Ni(N(CH3)2)Cp": {"spin": "triplet", "other_spins_over_it_kJ_mol": {"singlet, as one determinant that mixes spins (⟨S²⟩ is 1.00 in ωB97M-V), so the pure spin's gap can be twice this": {"ωB97M-V": 39.5, "PW6B95-D3(BJ)": 33.9, "PBE0-D3(BJ)": 34.5, "r²SCAN-D4": 28.3}}, "reacting_bonds": ["Ni–N 1.79 Å, order 1.02"], "charges_e": ["Ni +0.25"], "dipole_D": 0.75, "symmetry_number": 1}, "CH3CHCH2": {"spin": "singlet", "reacting_bonds": ["H–C 1.10 Å, order 0.96"], "dipole_D": 0.39, "symmetry_number": 1}}, "reaction_enthalpy_at_298_K_kJ_mol": {"ωB97M-V": 37.6, "PW6B95-D3(BJ)": 34.3, "PBE0-D3(BJ)": 34.0, "r²SCAN-D4": 64.1, "range": "30.1 kJ/mol, 71% of their mean size", "signs": "agree"}, "of_which_zero_point_kJ_mol": -7.4, "reaction_entropy_at_298_K_J_mol_K": 36.1, "ωB97M-V_reaction_free_energy_at_1_bar_kJ_mol": {"100 °C": 24.5, "200 °C": 21.4, "300 °C": 18.4, "400 °C": 15.4}, "paths": [{"whole_spin": "singlet", "tries": 208, "path": "The lowest found. A lower one may exist.", "stages": [{"saddle_between": "the reactants' complex and the products' complex, by descents on the potential, whose saddle is like this one", "imaginary_mode_cm-1": "1287i", "enthalpy_over_the_free_reactants_at_298_K_kJ_mol": {"ωB97M-V": 73.1, "PW6B95-D3(BJ)": 75.4, "PBE0-D3(BJ)": 59.7, "r²SCAN-D4": 52.3, "range": "23.1 kJ/mol, 35% of their mean size", "signs": "agree"}, "of_which_zero_point_kJ_mol": -9.1, "entropy_at_298_K_J_mol_K": -177.3, "parting": ["Ni–C 2.07 Å, order 0.59; summed over that group's 3 donor atoms, 0.90", "H–N 1.40 Å, order 0.27"], "forming": ["Ni–N 1.88 Å, order 0.66", "H–C 1.30 Å, order 0.68"], "charge_on_the_first_reactants_atoms_e": -0.02, "structure_Å": "Ni 0.00 0.00 0.00; C -3.04 -0.93 0.60; H -3.26 -1.13 1.66; H -3.84 -1.27 -0.07; C -2.45 0.34 0.33; H -2.68 0.83 -0.62; C -1.47 0.93 1.13; H -1.35 0.56 2.16; H -1.24 1.99 0.98; C 1.89 -0.33 -0.77; H 2.39 -1.30 -0.69; C 1.08 0.10 -1.88; H 0.84 -0.49 -2.76; C 0.62 1.39 -1.59; H -0.05 2.00 -2.19; C 1.16 1.77 -0.30; H 0.98 2.72 0.20; C 2.02 0.74 0.15; H 2.60 0.74 1.08; C 0.07 -2.34 1.54; H 1.16 -2.51 1.43; H -0.09 -1.67 2.40; H -0.39 -3.32 1.79; N -0.53 -1.77 0.34; H -1.92 -1.57 0.47; C -0.42 -2.70 -0.78; H -0.89 -3.67 -0.54; H 0.63 -2.90 -1.07; H -0.93 -2.28 -1.66"}], "lowest_complexes_found": [{"what": "the products' complex", "enthalpy_over_the_free_reactants_at_298_K_kJ_mol": {"ωB97M-V": 16.9, "PW6B95-D3(BJ)": 21.4, "PBE0-D3(BJ)": 16.7, "r²SCAN-D4": 3.2, "range": "18.2 kJ/mol, 125% of their mean size", "signs": "agree"}, "entropy_at_298_K_J_mol_K": -173.8, "parting": ["Ni–C 2.03 Å, order 0.60; summed over that group's 3 donor atoms, 1.17", "H–N 2.47 Å, order 0.00"], "forming": ["Ni–N 1.87 Å, order 0.79", "H–C 1.10 Å, order 0.95"], "charge_on_the_first_reactants_atoms_e": 0.17}]}, {"whole_spin": "triplet", "tries": 200, "path": "The lowest found. A lower one may exist.", "stages": [{"saddle_between": "the reactants' complex and the products' complex, by descents on the potential, whose saddle is like this one", "imaginary_mode_cm-1": "1354i", "enthalpy_over_the_free_reactants_at_298_K_kJ_mol": {"ωB97M-V": 85.6, "PW6B95-D3(BJ)": 87.9, "PBE0-D3(BJ)": 68.2, "r²SCAN-D4": 93.2, "range": "25.0 kJ/mol, 30% of their mean size", "signs": "agree"}, "of_which_zero_point_kJ_mol": -15.1, "entropy_at_298_K_J_mol_K": -143.4, "parting": ["Ni–C 2.25 Å, order 0.48; summed over that group's 3 donor atoms, 0.68", "H–N 1.39 Å, order 0.29"], "forming": ["Ni–N 1.96 Å, order 0.60", "H–C 1.32 Å, order 0.67"], "charge_on_the_first_reactants_atoms_e": 0.04, "spin_on_them": 1.86, "structure_Å": "Ni 0.00 0.00 0.00; C -2.24 0.08 0.05; H -2.43 -0.96 -0.24; H -2.42 0.84 -0.72; C -2.33 0.44 1.38; H -2.30 1.51 1.61; C -2.23 -0.47 2.48; H -2.72 -1.45 2.33; H -2.41 -0.05 3.48; C 1.31 -0.12 -1.76; H 1.48 -1.05 -2.31; C 0.28 0.83 -2.02; H -0.48 0.75 -2.80; C 0.41 1.89 -1.08; H -0.24 2.76 -1.00; C 1.52 1.59 -0.24; H 1.87 2.20 0.59; C 2.09 0.36 -0.68; H 2.94 -0.14 -0.23; C 0.30 -2.50 1.33; H 0.27 -3.11 2.26; H -0.56 -2.80 0.71; H 1.23 -2.78 0.79; N 0.24 -1.08 1.62; H -0.97 -0.80 2.26; C 1.30 -0.68 2.53; H 2.31 -0.82 2.09; H 1.26 -1.25 3.47; H 1.19 0.39 2.78"}]}], "rates": {"whole_spin": "triplet", "°C": [100, 200, 300, 400], "log10_rate_constant_cm3_per_molecule_and_s": {"ωB97M-V": [-25.4, -23.0, -21.3, -20.1], "PW6B95-D3(BJ)": [-25.7, -23.2, -21.5, -20.3], "PBE0-D3(BJ)": [-23.0, -21.1, -19.7, -18.8], "r²SCAN-D4": [-26.5, -23.8, -22.0, -20.7], "range": [3.5, 2.7, 2.3, 1.9]}, "ωB97M-V_log10_chance_per_collision": [-16.0, -13.6, -12.0, -10.8], "ωB97M-V_limited_at_300_°C_by": "a saddle", "ωB97M-V_tunnelling_factor_at_the_highest_saddle": [3.8, 2.2, 1.7, 1.5]}, "doubts": ["Some of these results are doubtful; see the notes after them."], "notes_on_the_results": {"doubts": ["The rate is the triplet path's, which the reactants in their lowest spins can reach only by a change of spin. That crossing wasn't calculated, and can make it far slower."]}, "run_times": ["search over shapes, conformers and spins, with the learned potential OrbMol-v2, 4 runs (9 to 20 atoms): 25 to 229 s each on 4 vCPUs (AMD EPYC).", "ωB97X-D3(BJ) relaxations and vibrations, and single points in four functionals, in PySCF, 2 runs (19 to 20 atoms): 1,217 to 6,055 s each on 8 vCPUs (Intel Xeon).", "ωB97X-D3(BJ) relaxations and vibrations, and single points in four functionals, in PySCF, 2 runs (9 to 10 atoms): 95 to 117 s each on 4 vCPUs (AMD EPYC).", "search for a reaction's path, with the learned potential OrbMol-v2, 4 runs (29 atoms): 1,344 to 2,236 s each on 16 vCPUs (AMD EPYC, Intel Xeon).", "ωB97X-D3(BJ) saddle search and vibrations, and single points in four functionals, in PySCF, 2 runs (29 atoms): 2,004 to 4,435 s each on 16 vCPUs (AMD EPYC).", "ωB97X-D3(BJ) relaxation of a complex, its vibrations, and single points in four functionals, in PySCF (29 atoms): 2,424 s on 16 vCPUs (AMD EPYC)."]}